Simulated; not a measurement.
{"series": "Wet etching by peracetic acid with HF, as an oxidant, with 3 further water molecules: Si–SiH₃, with OH or SiH₃ on the centre", "what_changes": "the number of SiH₃ groups on the centre", "about": "These values are gathered from the members' own records, and the series may have further members that aren't given here. A pair of members is compared in the methods that have both. The methods disagree on it if two put it in opposite orders, each by more than any stated margin, and it's otherwise too close to tell if one is within that margin. Signs are counted likewise. A percentage is null where the mean size is within the margin. Agreement between methods doesn't show that they're right.", "quantities": [{"quantity": "the free-energy barrier at 25 °C, in kJ/mol, as the largest rise from the separate reactants, their complex or an intermediate", "methods_and_checks": ["Each cluster is a free molecule, whose name gives the bond that breaks after a dash, or as atoms 1 and 2 of its SMILES, and one step's rate isn't a film's etch rate. The functionals' values are def2-TZVPD single points by PySCF 2.15.1, in SMD water unless another continuum is named, on B3LYP-D4's structures, which a learned potential proposed, and with B3LYP-D4's vibrations. Any CCSD(T) is Psi4 1.11's DLPNO, with MP2's correction to the basis limit and ωB97M-V's solvation. The separate reactants are the cluster alone, and the etchant with its waters, each at 1 mol/L but for water, which is pure. Every method's barrier is along the path whose top is the lowest found by ωB97M-V, though it may start from a minimum beside that path, and every method's highest free energy is on that same path, which needn't be the lowest by the other methods. These calculations missed their check against measurements. ωB97M-V's barriers are 13 kJ/mol (17%) off on average for molecules in water, and order 49 of 53 clearly different pairs rightly, but its differences are about as far off as the measured ones are large. Against films' etch rates it's 27 kJ/mol (30%) off for Si, Ge and their compounds, and 44 (54%) too low for metals' oxides. It orders only 24 of 35 clear pairs of films rightly, and wrongly makes nitride faster than silica in dilute HF, and Ge slower than Si in H₂O₂.", "In our oxidations by peroxides, ωB97M-V is on average 14 kJ/mol (about 12% of the barrier) above CCSD(T) at 100 highest saddles whose O–O is over 1.7 Å, by up to 49, but on average level with it at 292 shorter ones. So a barrier with a long O–O is probably too high, and its choice between two mechanisms with unlike O–O lengths is unreliable.", "The products' complex is the lowest oxidised form that was found, which may lie further steps beyond the last saddle.", "The etchant's parts start together, and the cost of bringing them together from a dilute bath is left out."], "members": [{"member": "Si(OH)₃–SiH₃", "note": "Oxidation in several steps. Its zero leaves out the coming together of C₂H₄O₃ and HF from a dilute bath, whose free energy is +7 kJ/mol by ωB97M-V at 1 mol/L, from three waters round each.", "ωB97M-V": 81.6, "PBE0-D3(BJ)": 68.3, "r²SCAN-D4": 56.4, "LC-ωPBE-D3(BJ)": 93.3, "ωB97M-V in C-PCM": 86.5}, {"member": "Si(SiH₃)(OH)₂–SiH₃", "note": "Oxidation in several steps. Its zero leaves out the coming together of C₂H₄O₃ and HF from a dilute bath, whose free energy is +7 kJ/mol by ωB97M-V at 1 mol/L, from three waters round each.", "ωB97M-V": 79.2, "PBE0-D3(BJ)": 65.7, "r²SCAN-D4": 56.8, "LC-ωPBE-D3(BJ)": 92.0, "ωB97M-V in C-PCM": 83.3}, {"member": "Si(SiH₃)₂(OH)–SiH₃", "note": "Oxidation in several steps. Its zero leaves out the coming together of C₂H₄O₃ and HF from a dilute bath, whose free energy is +7 kJ/mol by ωB97M-V at 1 mol/L, from three waters round each.", "ωB97M-V": 87.9, "PBE0-D3(BJ)": 84.1, "LC-ωPBE-D3(BJ)": 102.0, "ωB97M-V in C-PCM": 101.6}, {"member": "Si(SiH₃)₃–SiH₃", "note": "Oxidation in several steps. Its zero leaves out the coming together of C₂H₄O₃ and HF from a dilute bath, whose free energy is +7 kJ/mol by ωB97M-V at 1 mol/L, from three waters round each. Its record lists a doubt.", "ωB97M-V": 111.5, "PBE0-D3(BJ)": 104.7, "LC-ωPBE-D3(BJ)": 127.0, "ωB97M-V in C-PCM": 127.7}]}, {"quantity": "the path's highest free energy above the separate reactants at 25 °C, in kJ/mol", "methods_and_checks": ["Each cluster is a free molecule, whose name gives the bond that breaks after a dash, or as atoms 1 and 2 of its SMILES, and one step's rate isn't a film's etch rate. The functionals' values are def2-TZVPD single points by PySCF 2.15.1, in SMD water unless another continuum is named, on B3LYP-D4's structures, which a learned potential proposed, and with B3LYP-D4's vibrations. Any CCSD(T) is Psi4 1.11's DLPNO, with MP2's correction to the basis limit and ωB97M-V's solvation. The separate reactants are the cluster alone, and the etchant with its waters, each at 1 mol/L but for water, which is pure. Every method's barrier is along the path whose top is the lowest found by ωB97M-V, though it may start from a minimum beside that path, and every method's highest free energy is on that same path, which needn't be the lowest by the other methods. These calculations missed their check against measurements. ωB97M-V's barriers are 13 kJ/mol (17%) off on average for molecules in water, and order 49 of 53 clearly different pairs rightly, but its differences are about as far off as the measured ones are large. Against films' etch rates it's 27 kJ/mol (30%) off for Si, Ge and their compounds, and 44 (54%) too low for metals' oxides. It orders only 24 of 35 clear pairs of films rightly, and wrongly makes nitride faster than silica in dilute HF, and Ge slower than Si in H₂O₂.", "In our oxidations by peroxides, ωB97M-V is on average 14 kJ/mol (about 12% of the barrier) above CCSD(T) at 100 highest saddles whose O–O is over 1.7 Å, by up to 49, but on average level with it at 292 shorter ones. So a barrier with a long O–O is probably too high, and its choice between two mechanisms with unlike O–O lengths is unreliable.", "The products' complex is the lowest oxidised form that was found, which may lie further steps beyond the last saddle.", "The etchant's parts start together, and the cost of bringing them together from a dilute bath is left out."], "members": [{"member": "Si(OH)₃–SiH₃", "ωB97M-V": 81.6, "PBE0-D3(BJ)": 68.3, "r²SCAN-D4": 56.4, "LC-ωPBE-D3(BJ)": 93.3, "ωB97M-V in C-PCM": 86.5}, {"member": "Si(SiH₃)(OH)₂–SiH₃", "ωB97M-V": 79.2, "PBE0-D3(BJ)": 65.7, "r²SCAN-D4": 56.8, "LC-ωPBE-D3(BJ)": 92.0, "ωB97M-V in C-PCM": 83.3}, {"member": "Si(SiH₃)₂(OH)–SiH₃", "ωB97M-V": 87.9, "PBE0-D3(BJ)": 84.1, "LC-ωPBE-D3(BJ)": 102.0, "ωB97M-V in C-PCM": 101.6}, {"member": "Si(SiH₃)₃–SiH₃", "ωB97M-V": 111.5, "PBE0-D3(BJ)": 104.7, "LC-ωPBE-D3(BJ)": 127.0, "ωB97M-V in C-PCM": 127.7}]}]}